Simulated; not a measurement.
{"reaction": "Cu(P(CH3)3)Cp + H → Cu(P(CH2)(CH3)2)Cp + H2", "what": "Abstraction in the gas: H takes H from C.", "abbreviations": {"Cp": "cyclopentadienyl, C5H5"}, "about": "One reaction of two uncharged molecules in the gas. The first is a precursor for atomic layer or chemical vapour deposition, a fragment of one or the product of its earlier exchanges, and the other a co-reactant, etchant, by-product or radical that it may meet. Such reactions run where doses overlap, and are only analogues of those on a surface. The reaction was listed by rule, so the same pair may react faster in another way, and its molecules may never have been made. Each is taken as a monomer, though some, such as BH3 and many of Al's, dimerise. Formulas show which atoms are joined, and no multiple bonds.", "method": {"program": "PySCF 2.15.1, in Gaussian basis sets with density fitting. Elements beyond Kr have scalar-relativistic core potentials, and lighter ones no relativity.", "search": "The learned potential OrbMol-v2 searched each molecule's shapes, conformers and spins. It sought the path from random guesses with the bonds half made, and by drawing the free molecules together, and followed each saddle down on both sides. Isomers of one complex are taken to interconvert freely.", "structures": "The lowest few forms of each molecule and the lowest path's saddles were relaxed in ωB97X-D3(BJ), in def2-TZVP with def2-SVP on C and H. So were that path's intermediates, and the reactants' complex and the deepest one where the potential binds them by over 34 kJ/mol, in one whole spin. That functional also gave the harmonic vibrations (by finite differences), the dipoles, the Mayer bond orders and the Hirshfeld charges, whose free atoms are spherical, spin-restricted Hartree–Fock ones.", "energies": "Single points on those structures in def2-TZVPD, with no counterpoise correction. ωB97M-V is the main method, and each molecule has the spin that is lowest in it. Open shells are unrestricted, and so is a singlet saddle, pair's complex or molecule with a partly filled d shell, where ωB97X-D3(BJ) finds that lower. Those states were tested for stability only in that functional, from which the others start. The d⁰ molecules of Cr, Ru and Os were tested too, unless a doubt says otherwise, but are taken as open shells only where all four functionals prefer that by 8 kJ/mol or more, since exact exchange favours it. Other singlet molecules are restricted and untested. r²SCAN has no exact exchange, and usually puts barriers too low. Spin–orbit coupling is left out, but for the levels of free O, OH and halogen atoms, which are from separate first-order PBE0 runs in our DFT code.", "thermal_terms": "Ideal gases at 1 bar, of rigid rotors with unscaled harmonic vibrations, each in one conformer. The entropy of modes under about 100 cm⁻¹ is damped by Grimme's formula. All the methods share these terms.", "rates": "Transition-state theory from the free reactants over each saddle, with Eckart's tunnelling. That is in series with their meeting, as hard spheres 5 Å across, and with the products' parting, by detailed balance with such a meeting (or for a single product, with its falling apart at kT/h). They're forward rates, in the limit of high pressure, with any complex in a steady state. An error of 10 kJ/mol changes one eightfold at 300 °C. The shared entropies' error can be tenfold too, and isn't in the spread."}, "known_errors": ["Against measurements on small molecules, ωB97M-V missed three of our five marks. Its reaction enthalpies are off by 7 kJ/mol on average (8%) in 27 cases with no transition metal, which passed, and by 20 (24%) in 14 with one, which missed. Its 16 rates of abstraction are off threefold on average, which passed. Its 12 other rates are off twentyfold, and their changes between like cases by 106%, which missed. The worst are its only two of transition metals: Ti(NMe2)4 with NH3 is ten million times too slow, for no known reason, and Fe(CO)4 with H2, which changes spin, 20,000 times too fast. Its 20 activation energies are off by 7 kJ/mol (42%), which missed. In that order CCSD(T), which lacks that Ti case, is off by 6%, 16%, elevenfold, eightfold and 21%. Four more cases have no calculated rate. Nearly all the rates are of silanes and germanes, and none is of Mo, W, Ru, Rh or Ir, nor of an exchange between centres, a silylation, an addition to an oxo or a transfer of O.", "In 47 random cases with a rate, most of them small, a separate search from other random starts gave one over ten times higher in 1 (2%), by 300,000 times, and over ten times lower in 2.", "DFT refines only the potential's lowest saddle for a stage, unless that fails. "], "molecules": {"Cu(P(CH3)3)Cp": {"spin": "singlet", "reacting_bonds": ["C–H 1.10 Å, order 0.94"], "charges_e": ["Cu +0.28", "C -0.17"], "dipole_D": 5.79, "symmetry_number": 1}, "H": {"spin": "doublet", "dipole_D": 0.0, "symmetry_number": 1}, "Cu(P(CH2)(CH3)2)Cp": {"spin": "doublet", "charges_e": ["Cu +0.28"], "dipole_D": 5.28, "symmetry_number": 1}, "H2": {"spin": "singlet", "reacting_bonds": ["H–H 0.76 Å, order 1.00"], "dipole_D": 0.0, "symmetry_number": 2}}, "reaction_enthalpy_at_298_K_kJ_mol": {"ωB97M-V": -9.5, "PW6B95-D3(BJ)": -17.5, "PBE0-D3(BJ)": -10.5, "r²SCAN-D4": -33.1, "range": "23.6 kJ/mol, 134% of their mean size", "signs": "agree"}, "of_which_zero_point_kJ_mol": -10.6, "ωB97M-V_reaction_free_energy_at_1_bar_kJ_mol": {"100 °C": -21.2, "200 °C": -24.6, "300 °C": -28.1, "400 °C": -31.7}, "paths": [{"whole_spin": "doublet", "tries": 224, "path": "The lowest found. A lower one may exist.", "stages": [{"saddle_between": "the reactants' complex and the products' complex, by descents on the potential, whose saddle is like this one", "imaginary_mode_cm-1": "1508i", "enthalpy_over_the_free_reactants_at_298_K_kJ_mol": {"ωB97M-V": 35.9, "PW6B95-D3(BJ)": 24.2, "PBE0-D3(BJ)": 20.5, "r²SCAN-D4": 0.8, "range": "35.1 kJ/mol, 172% of their mean size", "signs": "too near zero to tell"}, "of_which_zero_point_kJ_mol": -6.1, "entropy_at_298_K_J_mol_K": -90.1, "parting": ["C–H 1.37 Å, order 0.46"], "forming": ["H–H 0.95 Å, order 0.52"], "charge_on_the_first_reactants_atoms_e": 0.03, "spin_on_them": 0.59, "structure_Å": "Cu 0.00 0.00 0.00; C -0.37 -3.07 1.31; H -0.95 -2.65 2.14; H -0.68 -4.11 1.13; H 0.70 -3.06 1.60; P -0.60 -2.04 -0.17; C 0.28 -2.96 -1.44; H -0.19 -4.24 -1.43; H 1.36 -3.07 -1.24; H 0.09 -2.61 -2.46; C -2.35 -2.34 -0.60; H -2.57 -1.85 -1.56; H -2.99 -1.89 0.17; H -2.56 -3.42 -0.68; C 0.72 1.60 1.37; H 0.91 1.46 2.43; C -0.52 2.01 0.80; H -1.44 2.23 1.34; C -0.35 2.11 -0.61; H -1.10 2.42 -1.34; C 1.00 1.75 -0.91; H 1.46 1.76 -1.90; C 1.66 1.44 0.31; H 2.71 1.16 0.43; H -0.51 -5.13 -1.44"}], "lowest_complexes_found": [{"what": "the reactants' complex", "enthalpy_over_the_free_reactants_at_298_K_kJ_mol": {"ωB97M-V": -91.7, "PW6B95-D3(BJ)": -94.8, "PBE0-D3(BJ)": -95.7, "r²SCAN-D4": -113.3, "range": "21.6 kJ/mol, 22% of their mean size", "signs": "agree"}, "entropy_at_298_K_J_mol_K": -90.5, "parting": ["C–H 1.10 Å, order 0.94"], "forming": ["H–H 2.92 Å, order 0.00"], "other_bonds_between_the_two": ["Cu–H 1.56 Å, order 0.87"], "charge_on_the_first_reactants_atoms_e": 0.22, "spin_on_them": 0.8}]}], "rates": {"°C": [100, 200, 300, 400], "log10_rate_constant_cm3_per_molecule_and_s": {"ωB97M-V": [-15.4, -14.5, -13.8, -13.3], "PW6B95-D3(BJ)": [-13.8, -13.2, -12.7, -12.4], "PBE0-D3(BJ)": [-13.4, -12.8, -12.4, -12.1], "r²SCAN-D4": [-10.9, -10.8, -10.7, -10.6], "range": [4.5, 3.7, 3.1, 2.7]}, "ωB97M-V_log10_chance_per_collision": [-6.8, -5.9, -5.2, -4.7], "ωB97M-V_limited_at_300_°C_by": "a saddle", "ωB97M-V_tunnelling_factor_at_the_highest_saddle": [5.0, 2.6, 1.9, 1.6]}, "run_times": ["search over shapes, conformers and spins, with the learned potential OrbMol-v2, 3 runs (2 to 24 atoms): 12 to 91 s each on 4 vCPUs (AMD EPYC, Intel Xeon).", "ωB97X-D3(BJ) relaxations and vibrations, and single points in four functionals, in PySCF, 2 runs (23 to 24 atoms): 1,854 to 3,212 s each on 8 vCPUs (AMD EPYC).", "ωB97X-D3(BJ) relaxations and vibrations, and single points in four functionals, in PySCF, 2 runs (1 to 2 atoms): 3 to 8 s each on 4 vCPUs (AMD EPYC).", "search for a reaction's path, with the learned potential OrbMol-v2, 2 runs (25 atoms): 689 to 763 s each on 16 vCPUs (AMD EPYC).", "ωB97X-D3(BJ) saddle search and vibrations, and single points in four functionals, in PySCF (25 atoms): 4,262 s on 8 vCPUs (AMD EPYC).", "ωB97X-D3(BJ) relaxation of a complex, its vibrations, and single points in four functionals, in PySCF (25 atoms): 4,863 s on 8 vCPUs (AMD EPYC)."]}